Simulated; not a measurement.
{"formula": "TlGdP2Se6", "space_group": "P2_1", "property": "magnetic ground state among collinear orders", "method": {"name": "r²SCAN+rVV10", "program": "dft", "known_error": "On compounds whose moments are Gd's in our tests, it told rightly whether a magnet has a net moment or is an antiferromagnet in 74 of 88, and gave a net moment to 14 of the 68 antiferromagnets. Its competing phases and elements may have used any of our builds. Put on one zero, their energies agreed within 0.13 meV per atom in nine of ten, but about one magnetic run in fifty ended in another state."}, "notes": ["The moments are spins alone, and a site's is that within a sphere whose radius is about 0.4 of its atom's shortest bond.", "The values with spin–orbit coupling rest on a further run, with no atom moved and the spins started along c. All the others leave it out.", "The gap in r²SCAN+rVV10 is typically 20 to 30% too narrow, by our tests."], "caution": "Some of these results are doubtful; see the notes after them.", "structure": {"cell": {"a": 6.781, "b": 7.578, "c": 10.146, "beta": 90.79}, "sites": [["Tl", "2a", 0.1849, 0, 0.492], ["Gd", "2a", 0.2867, 0.7791, 0.9979], ["P", "2a", 0.187, 0.2869, 0.8218], ["P", "2a", 0.3113, 0.5064, 0.7], ["Se", "2a", 0.0901, 0.692, 0.261], ["Se", "2a", 0.098, 0.7161, 0.7286], ["Se", "2a", 0.132, 0.41, 0.0167], ["Se", "2a", 0.3499, 0.411, 0.5042], ["Se", "2a", 0.4246, 0.0873, 0.8253], ["Se", "2a", 0.4272, 0.0878, 0.1782]], "relaxed_in": "r²SCAN+rVV10", "starting_structure": "a guess, made by putting other elements into another crystal's structure, and relaxing or resizing it with learned potentials"}, "values": {"magnetic_order": "ferromagnetic", "kind_of_order_is_decided_in_this_method": false, "net_moment_μB_per_formula_unit": 7.0, "magnetisation_T": 0.31, "site_moments_μB": {"Gd": 7.02}, "with_spin_orbit": {"sizes_of_spin_moments_μB": {"Gd": 7.0}, "net_spin_moment_μB_per_formula_unit": 6.98}, "without_it_on_the_same_k_points": {"sizes_of_spin_moments_μB": {"Gd": 7.02}, "net_spin_moment_μB_per_formula_unit": 7.0}, "list_of_orders": [{"order": "parallel spins", "energy_meV_per_magnetic_atom": 0}, {"order": "spins opposed in none of the Gd–Gd pairs at 4.77 Å, none at 5.43 Å and all at 10.15 Å", "energy_meV_per_magnetic_atom": 0.0}, {"order": "spins opposed in none of the Gd–Gd pairs at 4.77 Å, all at 5.43 Å and none at 10.15 Å", "energy_meV_per_magnetic_atom": 0.2}, {"order": "spins opposed in none of the Gd–Gd pairs at 4.77 Å, all at 5.43 Å and all at 10.15 Å", "energy_meV_per_magnetic_atom": 0.2}, {"order": "spins opposed in all of the Gd–Gd pairs at 4.77 Å, all at 5.43 Å and none at 10.15 Å", "energy_meV_per_magnetic_atom": 0.7}]}, "ground_state": {"method": "r²SCAN+rVV10", "program": "dft", "energy_above_hull_meV_per_atom": 0}, "notes_on_the_results": {"notes": ["By their coarse meshes of k-points, the list's energies can be several meV off.", "The lowest orders that were compared lie within 1 meV per magnetic atom of each other, so in this method the crystal would order only below about 10 K, if at all, unless other pairs of spins couple more strongly.", "The magnetic order is undecided, since the lowest states are too close to rank with confidence. One of them has opposed spins and no net moment, and the values are for another.", "This is the lowest state found from 12 collinear starts. The list's distances and energies, per Gd, are from rougher runs with fewer k-points, on the structure relaxed from parallel spins. With the full k-points, and relaxed only where that promised a gain, the best other state lies within 0.1 meV per Gd of it. In the rougher runs, an opposed order at +0.7 meV per Gd has a gap in r²SCAN+rVV10 that is 0.08 eV wider than parallel spins'. The list leaves out further states, from +0.3 up."]}}